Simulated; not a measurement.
{"formula": "Ba8Sr6Ni", "space_group": "R-3", "property": "orbital make-up of the electronic states", "method": {"name": "r²SCAN, with Löwdin's projections of the states", "program": "our DFT code", "known_error": "In our tests on 61 crystals, our DFT code and VASP agreed within 0.05 eV on a centre and 1 point on a share nine times in ten, but another choice of orbitals often changes a share by 10 to 60% of itself, and typically moves a centre by 0.1 eV, or by 0.3 for an early metal's d and 0.7 for a metal's p."}, "notes": ["Our DFT code projects the states on free atoms' orbitals, made orthogonal by Löwdin's method, and our own script averages over energy, so counts and shares are approximate.", "A shell's centre is the mean energy of the middle 80% of its filled states, over all its element's atoms, and its marks are the means around their 10% and 90% points. Its count includes its share of the bonds, so a formally empty shell has one too.", "Energies are from the Fermi level, and states are counted down to −12 eV, or −17 for Ba 5p. A shell may have gaps between its marks, so its centre is a mean and needn't be a level. Weight in a distant band can pull a mark far out, and the centre too.", "Densities of states are of both spins, and are converged to about 5%, except beside narrow peaks and in dips. Those at the Fermi level are averaged over about 0.1 eV, so beside a steep edge they take in its tail.", "The rest of the states lies in shells that aren't named, such as most elements' outer s, or in no orbital, as between the atoms. Most metals' empty p shells aren't projected on, so their neighbours' counts and shares take in part of that weight.", "The empty d shells of Ba and Sr are projected on for the shares, and not for the counts.", "The d shells of Ba and Sr are wide enough to take in part of the neighbours' states, so their weight at the Fermi level can be too high.", "These states are calculated without spin–orbit coupling, which would split Ba 5p.", "The remaining notes are on the crystal's structure and ground state.", "r²SCAN can give a metal moments that are too large, or that the real one lacks, and can choose the wrong order."], "structure": {"cell": {"a": 11.805, "c": 21.983}, "sites": [["Ba", "6c", 0, 0, 0.2545], ["Ba", "18f", 0.0461, 0.2321, 0.9189], ["Sr", "18f", 0.0548, 0.2363, 0.4192], ["Ni", "3a", 0, 0, 0]], "relaxed_in": "r²SCAN", "starting_structure": "a guess, made by putting other elements into another crystal's structure, and relaxing or resizing it with learned potentials"}, "values": {"filled_shells": {"Ba 5p": {"electrons_per_atom": 6.0, "centre_eV": -14.59, "lower_mark_eV": -14.9, "upper_mark_eV": -14.4}, "Ni 3d": {"electrons_per_atom": 9.2, "centre_eV": -1.62, "lower_mark_eV": -1.7, "upper_mark_eV": -1.5}}, "states_at_the_fermi_level_per_eV_per_atom": 0.84, "mean_states_per_eV_per_atom_in_ranges_from_the_fermi_level": {"−1.5 to 0 eV": 0.89, "−0.3 to 0 eV": 0.86, "0 to 0.3 eV": 1.43, "0 to 1.5 eV": 1.83}, "shares_at_the_fermi_level_percent": {"Ba 5d": 52, "Sr 4d": 30, "Ni 3d": 1, "the rest": 18}, "states_at_the_fermi_level_per_eV_per_atom_of_its_element": {"Ba 5d": 0.81, "Sr 4d": 0.64, "Ni 3d": 0.096}}, "ground_state": {"method": "r²SCAN", "program": "our DFT code", "energy_above_hull_meV_per_atom": 18, "magnetic_order": "ferromagnetic", "kind_of_order_is_decided_in_this_method": false}, "notes_on_the_results": {"notes": ["Within 1.5 eV of the Fermi level the density of states, per eV and atom and averaged over about 0.1 eV, is highest (2.54) at +1.25 eV. Within 1.5 eV of the Fermi level it is lowest (0.67) at −1.35 eV."]}, "run_times": {"this_property": ["Our DFT code, r²SCAN single point with density of states, 2 runs (15 atoms, 4×4×4 k-mesh, 7×7×7 k-mesh for the density of states, spin-polarised): 11 to 12 min each on 16 vCPUs (AMD EPYC).", "Our DFT code, r²SCAN single point with density of states, 2 runs (15 atoms, 6×6×6 k-mesh, 7×7×7 k-mesh for the density of states, spin-polarised): 11 to 12 min each on 32 vCPUs (AMD EPYC).", "Our DFT code, r²SCAN single point with density of states, with its SCF unconverged, 2 runs (15 atoms, 6×6×6 k-mesh, 7×7×7 k-mesh for the density of states, spin-polarised): 11 to 14 min each on 16 vCPUs (AMD EPYC).", "Together these used 25 vCPU-hours.", "Of these, the runs added for the analysis of the shells (methods run: r²SCAN) used 14 vCPU-hours.", "Of these, the runs added for the analysis of the Fermi level (methods run: r²SCAN) used 12 vCPU-hours.", "A calculation may also rest on runs that weren't added for it."]}}